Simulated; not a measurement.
{"formula": "La5Sn2Se2", "space_group": "Cmce", "property": "plasma frequency and Fermi velocity", "method": {"name": "r²SCAN+rVV10", "program": "The DFT code and BoltzTraP2 26.3.1", "known_error": "In our tests on 28 metals, its plasma frequencies missed the measured ones by 13% in the median and were mostly too high, most of all in the magnets Fe and FeSn, at 1.7 and 2.6 times the measured."}, "notes": ["BoltzTraP2 interpolated the bands from 558 irreducible k-points. The sums over the Fermi surface are at 300 K, without spin–orbit coupling. The plasma frequency is Drude's, unscreened. All electrons are taken to have one mean free path λ, which isn't calculated. Correlations that make electrons heavier are left out."], "structure": {"cell": {"a": 15.488, "b": 8.278, "c": 8.416}, "sites": [["La", "4a", 0, 0, 0], ["La", "16g", 0.1439, 0.1728, 0.3373], ["Sn", "8f", 0, 0.1278, 0.6292], ["Se", "8d", 0.197, 0, 0]], "relaxed_in": "r²SCAN+rVV10", "starting_structure": "a guess, made by putting other elements into a known structure and scaling its cell"}, "values": {"plasma_frequency_eV": 1.82, "rms_fermi_velocity_1e5_m_per_s": 2.48, "resistivity_times_mean_free_path_1e-16_ohm_m2": 39.9, "lowest_plasma_frequency_eV": 1.32, "highest_plasma_frequency_eV": 2.17, "resistivity_times_mean_free_path_along_best_axis_1e-16_ohm_m2": 28.8, "resistivity_times_mean_free_path_along_worst_axis_1e-16_ohm_m2": 68.2}, "ground_state": {"method": "r²SCAN+rVV10", "program": "dft", "energy_above_hull_meV_per_atom": 104, "magnetic_order": "none"}, "notes_on_the_results": {"notes": ["The plasma frequency is 2.17 eV along c, 1.86 along b and 1.32 along a, with a root mean square of 1.82. On their own k-mesh, these sums have 0.62 states per eV and atom at the Fermi level.", "The resistivity times λ is 28.8 × 10⁻¹⁶ Ω m² along c, 38.7 along b and 68.2 along a, with a harmonic mean of 39.9."]}, "run_times": {"this_property": ["r²SCAN+rVV10 single point with band energies, 7 runs (18 atoms, 90 k-points): from 30 s (bands at 36 k-points) to 82 s (bands at 207 k-points) on 16 vCPUs, summing to 7.3 min.", "BoltzTraP2, band interpolation and Boltzmann transport, 4 runs (18 atoms, 11 bands): from 3 s (36 irreducible k-points) to 3 s (558 irreducible k-points) on 4 vCPUs (AMD EPYC), summing to 12 s.", "Together these used 2.0 vCPU-hours."]}}